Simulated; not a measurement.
{"subject": "Diffusion of O as an interstitial along the (112)[1-10] symmetric tilt boundary of CuAl2 (θ phase)", "series": ["Interstitials diffusing along the (112)[1-10] symmetric tilt boundary of CuAl2 (θ phase), in which the moving element changes", "Diffusion of O as an interstitial along grain boundaries of CuAl2 (θ phase), in which the boundary changes"], "method": "Plane-wave PAW r²SCAN, at a cutoff of 540 eV, with no spin–orbit coupling, zero-point energy, tunnelling or entropy. The periodic cell has 138 sites and one defect, 9.8 Å from its images. Its size is fixed, as are the atoms at its second boundary, 12.1 Å away. The perfect crystal's cell has 96 sites, and meshes that are about as dense. A learned potential proposed the defect's forms and the hops between them, some of several atoms at once, within about 4.5 Å of the boundary. An optimiser of ours then relaxed on r²SCAN's forces the forms that might be lowest, and the forms and saddles of the lowest routes, aiming at 0.03 eV/Å, on 6 k-points and with a Gaussian smearing of 0.25 eV. Those runs had no spin. Hops in which atoms pass from site to site in a ring round the cell, or that take an antisite about half its width from the rest of the defect, were left out. Each relaxed hop was traced from end to end, in steps that move no atom by more than about 1 Å, so a short one may have no points but its ends and its top. No frequencies were calculated. Each energy is a single point on 31 k-points, with a search for lower electronic states, extrapolated from a smearing of 0.15 eV. There the program solves a few k-points and interpolates to the rest, and the search's trials take a coarser mesh. The other methods are such single points on r²SCAN's deciding structures, on 31 k-points, scaled to their own volume of CuAl2: PBEsol (510 eV, lengths × 1.0011) and RPBE (510 eV, lengths × 1.0199). Lengths, charges and moments are r²SCAN's. A route is a chain of hops that carries O on without end, at least partly along the named direction, and its migration barrier is its highest point over that defect's lowest form. Each migration barrier counts from the lowest state in its own cell, so where the boundary binds the mover it can have a higher one than the crystal and still carry more.", "known_errors": "In random cases without a gap, a second search, twice as hard and on another potential, changed the easiest direction's value by 0.03 eV on average (2% of the mean value), and by over 0.1 eV in 4 of 32, and the other direction's by 0.02 eV on average (1% of the mean value), and by over 0.1 eV in 3 of 32. In tests, mostly of metals' grain boundaries, a new search in a cell of about twice the area changed the easiest direction's value by 0.15 eV on average (8% of the mean value), and by over 0.1 eV in 7 of 12, and the other direction's by 0.13 eV on average (6% of the mean value), and by over 0.1 eV in 3 of 11. One ordered boundary or interface at 0 K isn't a real one, which is more disordered and has many routes.", "lab_check": "Too few measurements could be compared to pass or fail our migration barriers in conducting compounds. The mean error of r²SCAN was 1.56 eV for 3 loosely measured activation energies of guests in films of TiN (205% of their size, with all of ours too high). Such measurements disagree widely, and a film may have open gaps between its grains.", "clean_boundary": {"method": "r²SCAN", "crystal": "θ phase", "disorientation_deg": 59.03, "energy_J_m2": 0.232, "excess_volume_A": 0.06, "roomiest_hole_radius_A": 2.33, "roomiest_hole_radius_in_the_bulk_A": 1.85, "repeat_in_coincidence_cells": 2, "found_by": "A search of 14,672 trials on interatomic potentials, ranked by the learned PET-MAD, varied the grains' slide, the boundary's number of atoms and its repeat, at the crystal's composition. r²SCAN relaxed the lowest candidates, and this is the lowest of those that ended soundly, or the simplest that ties with it."}, "doubts": ["Some of these results are doubtful; see the notes after them."], "in_the_perfect_crystal": [{"defect": "O as an interstitial", "searched": {"PET-MAD": {"starts": 27, "forms": 2, "paths": 23}, "r²SCAN": {"forms": 1, "paths": 1}}, "forms": [{"form": "A", "O": {"neighbours_A": {"Al": [1.92, 1.92, 1.92, 1.92]}, "next_atom_beyond_those_A": 3.07, "Voronoi_volume_A3": 10.5}, "over_the_lowest_form_eV": {"r²SCAN": 0.0}}], "main_hops": [{"hop": 1, "between_forms": ["A", "A"], "atoms_that_move_A": [["O", 2.4]], "O_at_the_top": {"neighbours_A": {"Al": [1.76, 1.76, 1.98]}, "next_atom_beyond_those_A": 2.66, "Voronoi_volume_A3": 10.8, "Bader_charge_e": -1.82}, "top_over_its_two_ends_eV": {"r²SCAN": [1.36, 1.36]}, "top_over_the_lowest_form_eV": {"r²SCAN": 1.36}}], "lowest_route_in_any_direction": {"hops_in_a_repeat": 2, "repeat_A": 4.8, "highest_hop": 1, "migration_barrier_eV": {"r²SCAN": 1.36, "PBEsol": 1.18, "RPBE": 1.07}}}], "at_the_boundary": [{"defect": "O as an interstitial", "searched": {"PET-MAD": {"starts": 224, "forms": 93, "paths": 675}, "r²SCAN": {"forms": 39, "paths": 23, "further_tops_looked_at": 41}}, "forms": [{"form": "A", "O": {"height_A": 1.27, "neighbours_A": {"Al": [1.77, 1.8, 1.82]}, "next_atom_beyond_those_A": 2.99, "Voronoi_volume_A3": 12.0}, "over_the_lowest_form_eV": {"r²SCAN": 0.0}}, {"form": "B", "O": {"height_A": 1.3, "neighbours_A": {"Al": [1.77, 1.81, 1.82]}, "next_atom_beyond_those_A": 2.81, "Voronoi_volume_A3": 11.7}, "over_the_lowest_form_eV": {"r²SCAN": 0.05}}, {"form": "C", "O": {"height_A": 0.17, "neighbours_A": {"Al": [1.79, 1.82, 1.83]}, "next_atom_beyond_those_A": 2.88, "Voronoi_volume_A3": 11.6}, "atoms_between_sites": ["Cu", "O"], "over_the_lowest_form_eV": {"r²SCAN": 1.08}}, {"form": "D", "O": {"height_A": 1.51, "neighbours_A": {"Al": [1.8, 1.83, 1.84], "Cu": [2.1]}, "next_atom_beyond_those_A": 2.75, "Voronoi_volume_A3": 10.1}, "over_the_lowest_form_eV": {"r²SCAN": 1.13}}, {"form": "E", "O": {"height_A": 0.0, "neighbours_A": {"Al": [1.84, 1.84, 1.87], "Cu": [2.15]}, "next_atom_beyond_those_A": 2.49, "Voronoi_volume_A3": 10.2}, "over_the_lowest_form_eV": {"r²SCAN": 1.42}}, {"form": "F", "O": {"height_A": 0.23, "neighbours_A": {"Al": [1.85, 1.86, 1.93], "Cu": [2.22]}, "next_atom_beyond_those_A": 2.62, "Voronoi_volume_A3": 10.9}, "atoms_between_sites": ["Al", "Cu", "Cu", "O"], "host_atoms_well_off_their_sites": 2, "over_the_lowest_form_eV": {"r²SCAN": 1.61}}, {"form": "G", "O": {"height_A": 1.02, "neighbours_A": {"Al": [1.75, 1.75], "Cu": [2.03]}, "next_atom_beyond_those_A": 2.63, "Voronoi_volume_A3": 11.4}, "over_the_lowest_form_eV": {"r²SCAN": 1.77}}], "main_hops": [{"hop": 1, "between_forms": ["C", "E"], "atoms_that_move_A": [["O", 1.62]], "O_at_the_top": {"height_A": 0.09, "neighbours_A": {"Al": [1.79, 1.83]}, "next_atom_beyond_those_A": 2.18, "Voronoi_volume_A3": 10.7}, "top_over_its_two_ends_eV": {"r²SCAN": [0.74, 0.4]}, "top_over_the_lowest_form_eV": {"r²SCAN": 1.83}}, {"hop": 2, "between_forms": ["D", "A"], "atoms_that_move_A": [["O", 2.04]], "O_at_the_top": {"height_A": 1.24, "neighbours_A": {"Al": [1.81, 1.87, 1.92, 2.39], "Cu": [2.37]}, "next_atom_beyond_those_A": 2.98, "Voronoi_volume_A3": 10.3}, "top_over_its_two_ends_eV": {"r²SCAN": [0.71, 1.84]}, "top_over_the_lowest_form_eV": {"r²SCAN": 1.84}}, {"hop": 3, "between_forms": ["E", "D"], "atoms_that_move_A": [["O", 1.79]], "O_at_the_top": {"height_A": 0.88, "neighbours_A": {"Al": [1.76, 1.77], "Cu": [1.98]}, "next_atom_beyond_those_A": 2.61, "Voronoi_volume_A3": 11.1}, "top_over_its_two_ends_eV": {"r²SCAN": [0.46, 0.76]}, "top_over_the_lowest_form_eV": {"r²SCAN": 1.89}}, {"hop": 4, "between_forms": ["G", "F"], "atoms_that_move_A": [["O", 1.49], ["Cu", 0.97]], "O_at_the_top": {"height_A": 0.31, "neighbours_A": {"Al": [1.78, 1.79], "Cu": [2.05]}, "next_atom_beyond_those_A": 2.46, "Voronoi_volume_A3": 11.3}, "top_over_its_two_ends_eV": {"r²SCAN": [0.19, 0.34]}, "top_over_the_lowest_form_eV": {"r²SCAN": 1.96}}], "lowest_route_along_[1-10]": {"hops_in_a_repeat": 19, "repeat_A": {"[1-10]": 8.49, "[11-1]": 4.87}, "highest_hop": 4, "migration_barrier_eV": {"r²SCAN": 1.96, "PBEsol": 1.64, "RPBE": 1.65}}, "lowest_route_along_[11-1]": {"hops_in_a_repeat": 19, "repeat_A": {"[1-10]": 8.49, "[11-1]": 4.87}, "highest_hop": 4, "migration_barrier_eV": {"r²SCAN": 1.96, "PBEsol": 1.64, "RPBE": 1.65}}}], "result": {"in the perfect crystal": {"migration_barrier_eV": {"r²SCAN": 1.36, "PBEsol": 1.18, "RPBE": 1.07}}, "along [1-10]": {"migration_barrier_eV": {"r²SCAN": 1.96, "PBEsol": 1.64, "RPBE": 1.65}}, "along [11-1]": {"migration_barrier_eV": {"r²SCAN": 1.96, "PBEsol": 1.64, "RPBE": 1.65}}, "segregation_energy_eV_negative_if_bound": {"r²SCAN": -0.2, "PBEsol": -0.15, "RPBE": -0.23}, "easiest_top_over_the_lowest_state_in_the_perfect_crystal_eV": {"r²SCAN": 1.76, "PBEsol": 1.49, "RPBE": 1.42}, "easiest_direction_less_the_perfect_crystal_eV": {"r²SCAN": 0.6, "PBEsol": 0.45, "RPBE": 0.58}, "agreement": "The methods agree on the sign. In r²SCAN, PBEsol and RPBE the migration barrier is higher along the boundary. They span 0.15 eV, or 25% of the largest.", "with_the_segregation_energy_counted": {"about": "That difference plus the segregation energy is the change in the activation energy of the flux that this defect carries, while it's dilute and in equilibrium with the perfect crystal. A strongly bound one soon fills its sites, and then gains less. Another defect may carry more.", "easiest_direction_less_the_perfect_crystal_eV": {"r²SCAN": 0.4, "PBEsol": 0.31, "RPBE": 0.35}, "agreement": "The methods agree on the sign. In r²SCAN, PBEsol and RPBE that flux has a higher activation energy along the boundary. They span 0.09 eV, or 23% of the largest."}, "log10_rates": {"about": "The common logarithm of (kT/h) exp(−E/kT), per second, with that migration barrier as E. The prefactor is assumed, and entropies and correlation are left out, so it may be off by a few powers of ten. It's for a defect that is already there.", "at_100_C": {"easiest direction": {"r²SCAN": -13.6, "PBEsol": -9.3, "RPBE": -9.4, "spread": 4.3}, "perfect crystal": {"r²SCAN": -5.5, "PBEsol": -3.0, "RPBE": -1.6, "spread": 3.9}}, "at_400_C": {"easiest direction": {"r²SCAN": -1.5, "PBEsol": 0.9, "RPBE": 0.8, "spread": 2.4}, "perfect crystal": {"r²SCAN": 3.0, "PBEsol": 4.3, "RPBE": 5.1, "spread": 2.1}}}}, "structures": {"of": "O as an interstitial, at the boundary, relaxed in r²SCAN", "cell_A": [[8.4873, 4.8752, 0.0], [0.0, 9.7504, 0.0], [0.0, 0.0, 24.1337]], "boundary_at_z_A": 12.07, "symbols": "Cu Cu Al Al Al Al Cu Cu Cu Cu Al Al Al Al Al Cu Cu Cu Cu Al Al Al Al Al Al Cu Al Al Al Al Cu Al Al Cu Cu Al Al Cu Al Al Al Al Cu Al Cu Al Al Al Cu Cu Al Al Al Al Al Al Cu Cu Al Cu Al Cu Al Al Al Al Al Al Al Al Cu Cu Cu Cu Al Al Al Al Al Al Cu Cu Cu Al Al Al Al Cu Cu Cu Cu Al Al Al Al Al Al Al Al Cu Al Al Cu Cu Al Al Cu Al Al Al Al Cu Al Cu Al Al Al Cu Cu Al Al Al Al Al Al Cu Cu Al Cu Al Cu Al Al Al Al Al Al Al O", "lowest_form_A": [[2.21, 10.49, 0.03], [5.4, 8.66, 0.21], [5.26, 6.21, 0.24], [5.37, 11.35, 0.3], [1.02, 3.48, 0.87], [1.04, 8.43, 1.06], [7.33, 7.24, 1.54], [7.44, 12.09, 1.56], [3.24, 7.19, 1.64], [3.24, 2.31, 1.65], [6.68, 4.68, 1.79], [3.84, 9.62, 1.83], [6.82, 9.65, 1.85], [3.94, 4.65, 1.85], [4.6, 9.84, 22.17], [5.28, 12.27, 22.18], [5.28, 7.36, 22.19], [1.08, 7.25, 22.24], [1.07, 2.35, 22.29], [7.44, 8.48, 22.81], [7.35, 13.24, 23.09], [3.24, 3.05, 23.46], [3.14, 7.98, 23.46], [8.26, 5.86, 23.91], [8.46, 10.73, 23.94], [2.49, 5.52, 24.07], [1.13, 5.88, 2.39], [1.09, 1.11, 2.4], [5.34, 12.13, 3.07], [5.32, 7.3, 3.08], [7.45, 6.05, 3.73], [8.26, 13.33, 3.76], [8.25, 8.43, 3.78], [7.48, 10.94, 3.79], [3.23, 6.01, 3.81], [2.42, 3.54, 3.82], [2.44, 8.41, 3.82], [3.22, 10.9, 3.83], [5.35, 4.74, 4.44], [5.34, 9.62, 4.46], [1.09, 1.23, 5.21], [1.11, 6.11, 5.21], [7.46, 4.85, 5.82], [6.7, 7.28, 5.84], [7.46, 9.73, 5.85], [6.69, 12.17, 5.86], [3.98, 7.26, 5.9], [3.99, 2.38, 5.9], [3.23, 9.7, 5.9], [3.22, 4.82, 5.9], [1.1, 8.46, 6.52], [1.1, 3.58, 6.52], [5.35, 4.91, 7.25], [5.33, 9.78, 7.29], [8.27, 11.02, 7.9], [8.26, 6.15, 7.88], [7.49, 13.42, 7.93], [7.47, 8.53, 7.91], [2.45, 10.98, 7.96], [3.2, 8.5, 8.0], [2.44, 6.07, 7.99], [3.23, 3.64, 7.98], [5.33, 7.26, 8.59], [5.35, 12.13, 8.6], [1.09, 8.59, 9.34], [1.08, 3.73, 9.32], [6.75, 9.88, 9.81], [6.63, 4.99, 9.76], [3.99, 9.71, 9.99], [3.87, 4.81, 10.1], [3.23, 2.38, 10.09], [3.2, 7.26, 10.12], [7.4, 7.4, 10.1], [7.38, 12.26, 10.14], [1.0, 6.15, 10.81], [1.17, 1.65, 11.15], [5.29, 11.61, 11.38], [5.37, 6.7, 11.38], [-0.02, 8.67, 11.94], [-0.12, 3.92, 11.88], [5.88, 9.15, 11.95], [6.08, 4.26, 12.02], [3.09, 5.96, 12.28], [3.25, 8.4, 12.32], [3.16, 3.29, 12.36], [7.4, 11.07, 13.13], [7.36, 6.15, 13.28], [1.13, 7.39, 13.62], [1.03, 2.48, 13.57], [5.23, 7.45, 13.72], [5.24, 12.34, 13.72], [1.82, 9.91, 13.95], [4.56, 5.02, 13.98], [1.6, 4.95, 13.85], [4.55, 9.99, 13.94], [7.35, 8.68, 14.51], [7.38, 13.48, 14.53], [3.14, 2.49, 15.14], [3.15, 7.32, 15.18], [1.03, 8.56, 15.86], [0.23, 1.28, 15.87], [0.25, 6.17, 15.86], [1.01, 3.67, 15.85], [5.25, 8.61, 15.91], [6.07, 11.08, 15.91], [6.04, 6.22, 15.92], [5.26, 3.71, 15.93], [3.13, 9.88, 16.55], [3.13, 5.0, 16.54], [7.38, 13.38, 17.32], [7.38, 8.52, 17.31], [1.01, 9.77, 17.94], [1.78, 7.33, 17.95], [1.02, 4.89, 17.93], [1.78, 2.45, 17.94], [4.48, 7.37, 17.98], [4.48, 12.24, 17.99], [5.25, 4.93, 17.98], [5.26, 9.81, 17.99], [7.38, 6.18, 18.6], [7.39, 11.04, 18.61], [3.13, 9.72, 19.38], [3.13, 4.84, 19.38], [0.2, 3.6, 20.0], [0.22, 8.49, 20.02], [1.0, 1.23, 20.02], [1.0, 6.1, 20.02], [6.04, 3.67, 20.06], [5.26, 6.14, 20.06], [6.03, 8.56, 20.07], [5.26, 11.01, 20.08], [3.13, 7.38, 20.69], [3.13, 2.5, 20.7], [7.38, 5.94, 21.38], [7.4, 10.92, 21.41], [1.72, 4.74, 21.92], [1.76, 9.65, 21.92], [4.54, 4.93, 22.08], [0.94, 9.68, 10.8]], "top_of_the_easiest_route_A": [[2.21, 10.49, 0.03], [5.4, 8.66, 0.21], [5.26, 6.21, 0.24], [5.37, 11.35, 0.3], [1.02, 3.48, 0.87], [1.04, 8.43, 1.06], [7.33, 7.24, 1.54], [7.44, 12.09, 1.56], [3.24, 7.19, 1.64], [3.24, 2.31, 1.65], [6.68, 4.68, 1.79], [3.84, 9.62, 1.83], [6.82, 9.65, 1.85], [3.94, 4.65, 1.85], [4.6, 9.84, 22.17], [5.28, 12.27, 22.18], [5.28, 7.36, 22.19], [1.08, 7.25, 22.24], [1.07, 2.35, 22.29], [7.44, 8.48, 22.81], [7.35, 13.24, 23.09], [3.24, 3.05, 23.46], [3.14, 7.98, 23.46], [8.26, 5.86, 23.91], [8.46, 10.73, 23.94], [2.49, 5.52, 24.07], [1.13, 5.88, 2.39], [1.09, 1.11, 2.4], [5.35, 12.13, 3.07], [5.32, 7.29, 3.09], [7.46, 6.04, 3.74], [8.26, 13.33, 3.77], [8.26, 8.43, 3.78], [7.5, 10.93, 3.79], [3.23, 6.0, 3.82], [2.43, 3.53, 3.83], [2.44, 8.4, 3.82], [3.23, 10.9, 3.82], [5.36, 4.73, 4.47], [5.37, 9.61, 4.45], [1.1, 1.22, 5.21], [1.13, 6.09, 5.22], [7.48, 4.85, 5.84], [6.73, 7.29, 5.86], [7.5, 9.72, 5.86], [6.72, 12.17, 5.87], [4.02, 7.23, 5.87], [4.01, 2.38, 5.9], [3.25, 9.69, 5.87], [3.24, 4.8, 5.92], [1.1, 8.45, 6.5], [1.13, 3.56, 6.54], [5.37, 4.9, 7.3], [5.39, 9.79, 7.26], [8.31, 11.04, 7.91], [8.27, 6.14, 7.93], [7.5, 13.42, 7.95], [7.52, 8.53, 7.94], [2.45, 10.92, 7.92], [3.23, 8.43, 7.91], [2.48, 6.04, 8.02], [3.26, 3.61, 8.03], [5.39, 7.25, 8.58], [5.39, 12.12, 8.64], [1.14, 8.71, 9.29], [1.13, 3.69, 9.33], [6.88, 9.88, 9.88], [6.73, 5.0, 9.9], [4.12, 9.65, 9.82], [3.96, 4.81, 10.1], [3.24, 2.17, 10.02], [3.22, 7.3, 10.09], [7.46, 7.4, 10.18], [7.45, 12.31, 10.2], [1.08, 6.19, 10.72], [1.12, 1.38, 10.97], [5.3, 11.51, 11.38], [5.34, 6.84, 11.32], [0.29, 8.78, 11.83], [0.11, 3.92, 11.87], [6.12, 9.15, 12.08], [6.38, 4.04, 12.13], [3.07, 6.36, 12.49], [3.23, 8.68, 12.16], [3.07, 2.84, 12.39], [7.48, 11.17, 12.99], [7.43, 6.21, 13.02], [1.1, 7.41, 13.66], [1.01, 2.56, 13.68], [5.22, 7.44, 13.68], [5.26, 12.3, 13.74], [1.8, 9.99, 13.9], [4.65, 4.97, 13.81], [1.67, 4.99, 13.97], [4.55, 9.99, 13.95], [7.34, 8.71, 14.47], [7.39, 13.56, 14.49], [3.13, 2.55, 15.17], [3.15, 7.31, 15.11], [1.03, 8.6, 15.82], [0.2, 1.31, 15.86], [0.22, 6.21, 15.88], [0.96, 3.71, 15.9], [5.23, 8.61, 15.88], [6.05, 11.1, 15.91], [6.0, 6.21, 15.88], [5.25, 3.75, 15.9], [3.13, 9.91, 16.52], [3.12, 5.03, 16.55], [7.38, 13.41, 17.3], [7.34, 8.54, 17.3], [1.01, 9.79, 17.92], [1.77, 7.35, 17.94], [1.0, 4.91, 17.96], [1.77, 2.47, 17.95], [4.48, 7.38, 17.97], [4.48, 12.26, 17.98], [5.24, 4.94, 17.98], [5.24, 9.82, 17.97], [7.37, 6.18, 18.59], [7.37, 11.06, 18.6], [3.12, 9.73, 19.36], [3.13, 4.85, 19.38], [0.19, 3.61, 20.01], [0.21, 8.5, 20.0], [1.0, 1.23, 20.02], [1.0, 6.12, 20.03], [6.03, 3.68, 20.06], [5.25, 6.15, 20.06], [6.02, 8.56, 20.06], [5.25, 11.01, 20.07], [3.13, 7.39, 20.69], [3.12, 2.5, 20.69], [7.38, 5.94, 21.38], [7.39, 10.93, 21.4], [1.72, 4.75, 21.92], [1.76, 9.66, 21.92], [4.55, 4.93, 22.08], [3.38, 4.47, 11.76]]}, "notes_on_the_results": {"doubts": ["For O as an interstitial, at the boundary: its route along [1-10] passes a form with an atom on another element's site, and such routes weren't sought systematically.", "For O as an interstitial, at the boundary: its route along [11-1] passes a form with an atom on another element's site, and such routes weren't sought systematically."]}, "run_times": ["search for forms and paths on the learned potential PET-MAD (139 atoms): 4,618 s on 16 vCPUs (Intel Xeon).", "r²SCAN relaxations of forms, paths and saddles in the DFT code, 85 runs (97 to 139 atoms): 175 to 3,868 s each on 8 vCPUs (AMD EPYC, Intel Xeon).", "search for forms and paths on the learned potential PET-MAD, 14 runs (97 to 139 atoms): 2 to 3,774 s each on 8 vCPUs (AMD EPYC, Intel Xeon).", "r²SCAN single point, with a search for lower electronic states, in the DFT code, 12 runs (138 to 139 atoms): 31 to 89 s each on one H100.", "PBEsol stresses of the perfect crystal, for its lattice, in the DFT code (6 atoms): 51 s on 16 vCPUs (AMD EPYC).", "PBEsol single point, with a search for lower electronic states, in the DFT code, 4 runs (138 to 139 atoms): 17 to 23 s each on one H100.", "RPBE stresses of the perfect crystal, for its lattice, in the DFT code (6 atoms): 49 s on 16 vCPUs (AMD EPYC).", "RPBE single point, with a search for lower electronic states, in the DFT code, 4 runs (138 to 139 atoms): 22 to 43 s each on one H100.", "r²SCAN single point, with a search for lower electronic states, in the DFT code, 3 runs (96 to 97 atoms): 567 to 1,043 s each on 8 vCPUs (AMD EPYC, Intel Xeon).", "PBEsol single point, with a search for lower electronic states, in the DFT code, 3 runs (96 to 97 atoms): 271 to 347 s each on 8 vCPUs (AMD EPYC, Intel Xeon).", "RPBE single point, with a search for lower electronic states, in the DFT code, 3 runs (96 to 97 atoms): 272 to 378 s each on 8 vCPUs (AMD EPYC, Intel Xeon)."]}